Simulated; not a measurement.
{"formula": "Na2Al2Se3", "space_group": "C2/m", "property": "effective masses", "method": {"name": "r²SCAN without spin–orbit coupling or phonons, as the bare bands' conductivity masses, averaged over each edge's carriers at 300 K", "program": "The DFT code and BoltzTraP2 26.3.1", "known_error": "In our tests against HSE06 with spin–orbit coupling, r²SCAN's mean masses were 8% off for the electrons of 12 semiconductors and 13% off for the holes of nine, which were mostly too light."}, "notes": ["A carrier's mass is the harmonic mean over directions.", "The distance to the next band is the least at one k-point, among the states within 0.1 eV of the edge.", "Coordinates of k are in the reciprocal axes of the conventional cell.", "The remaining notes are on the crystal's structure and ground state.", "The gap in r²SCAN is typically 20 to 30% too narrow, by our tests."], "structure": {"cell": {"a": 6.84, "b": 11.843, "c": 8.715, "beta": 105.11}, "sites": [["Na", "2a", 0, 0, 0], ["Na", "2d", 0, 0.5, 0.5], ["Na", "4g", 0, 0.3388, 0], ["Al", "8j", 0.0498, 0.1673, 0.6506], ["Se", "4i", 0.2453, 0, 0.764], ["Se", "8j", 0.2397, 0.1715, 0.2338]], "relaxed_in": "r²SCAN", "starting_structure": "a guess, made by putting other elements into another crystal's structure, and relaxing or resizing it with learned potentials"}, "values": {"electron_mass_mₑ": 0.47, "electron_masses_by_direction_mₑ": {"at 7° from [101]": 0.37, "at 21° from [10−1]": 0.51, "along b": 0.6}, "electron_density_of_states_mass_mₑ": 0.96, "effective_density_of_conduction_states_at_300_K_per_cm3": 2.4e+19, "conduction_bottom_at": "zone-boundary point k = (0.5, 0.5, −0.5)", "distance_to_the_next_conduction_band_eV": 0.44, "hole_mass_mₑ": 0.76, "hole_masses_by_direction_mₑ": {"at 3° from the normal to the ab plane": 0.3, "at 3° from a": 3.3, "along b": 3.4}, "hole_density_of_states_mass_mₑ": 2.0, "effective_density_of_valence_states_at_300_K_per_cm3": 7.1e+19, "valence_top_at": "zone-boundary point k = (0, 0, 0.5)", "distance_to_the_next_valence_band_eV": 0.84}, "ground_state": {"method": "r²SCAN", "program": "dft", "energy_above_hull_meV_per_atom": 15, "magnetic_order": "none"}, "run_times": {"this_property": ["r²SCAN single point with band energies, 5 runs (14 atoms, 30 k-points): from 8 s (bands at 55 k-points) to 44 s (bands at 320 k-points) on 16 vCPUs (Intel Xeon), summing to 2.2 min.", "r²SCAN single point with band energies (14 atoms, 30 k-points, bands at 1 k-point): 13 s on 4 vCPUs (Intel Xeon).", "BoltzTraP2, band interpolation and Boltzmann transport (14 atoms, 4 bands, 560 irreducible k-points): 4 s on 4 vCPUs (AMD EPYC).", "Together these used 37 vCPU-minutes."]}}